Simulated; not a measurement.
{"title": "S dissolved in Cu, between its sites and at its vacancies", "series": ["Light impurities in Cu, at vacancies", "Light impurities in Cu, between the sites", "S in elemental metals, at vacancies", "S in elemental metals, between the sites"], "method": "Plane-wave PAW DFT in VASP 6.6.1, in a neutral periodic cell of the ideal crystal, of fixed size, with no spin–orbit coupling. The supercells have no spin, though PBEsol tested the guest's main structures for a moment. The learned potentials PET-MAD-S 1.6 and PET-OMat-S 1.0 proposed structures and shaped the optimiser's steps, and give none of the values. r²SCAN relaxed them with quicker settings: a coarse 2×2×2 k-mesh, a smearing of 0.2 eV, a cutoff of 400 eV, and softer PAW datasets, some with fewer semicore shells. Those also gave the guest's force constants, by central differences with the host held still. Its final energies are single points at 500 eV, with the recommended or harder datasets, on a 6×6×6 mesh in the coarse mesh's density (Harris's energy), extrapolated from a smearing of 0.1 eV to none. For those each structure was given any symmetry that it had within 0.1 Å, and stretched to those datasets' lattice, which was relaxed at 800 eV. r²SCAN+rVV10, PBEsol and RPBE gave single points at those structures on the coarse mesh, stretched to each one's own lattice (for r²SCAN+rVV10 only to first order, by the pressure), and take r²SCAN's correction for the mesh and its force constants. Each relaxed its own gases and elements.", "search": "Each potential relaxed the guest from starts all over the crystal and within 2.8 Å of each vacancy, and shook the lowest forms. r²SCAN screened the unlike low ones by single points, and relaxed the likeliest. A lower form can be missed, and the guest meets no other defect or guest. Twenty random cases were searched again, harder and from another seed but with the same potentials. They gave no lower interstitial, and one trap that was 0.04 eV lower. ", "definitions": "A solution energy is that of putting one guest atom in the crystal, in the lowest form found, and is positive where that costs energy. It's static unless it has the zero-point energies, of the guest and the gas alone. At a vacancy the guest may take the empty site or lie beside it, and the removed atom joins the host. A binding energy is that gained when an interstitial guest meets a vacancy that is already there. A solubility is the guests per host atom in equilibrium with 1 bar of each named gas, for an ideal gas and guests that don't meet. Above about −2 it only says how far the guest's activity must fall for the solution to be dilute, and any compound that the guest forms with the host would cap it. Values at a temperature count the guest's own harmonic vibrations and its equivalent places, but not the host's vibrations, expansion, melting or changes of phase, which can be worth a decade or two. A relaxation volume is the defect's swelling of the crystal at a fixed shape: the rise in the cell's pressure times its volume, over the bulk modulus for an even scaling of the perfect crystal. A free crystal's can differ much where the crystal is anisotropic or its atoms shift under pressure, and a small one even in sign. The strain energy is roughly what the even swelling would release, and hasn't been taken off.", "known_errors": "We found no sound measurement for this sort of guest and host, so these values are unchecked. In tests, a still finer mesh moved solution and binding energies by up to 0.07 eV (6%) in eight cases, harder datasets at 600 eV by up to 0.04 eV (1%) in six, and a self-consistent density moved five solution energies by up to 0.03 eV (1%). Seventeen metals' vacancies were within 3% of a second program's. The fine mesh's own correction can be 0.6 eV (20 to 60%), so the other methods, which borrow it, aren't wholly independent. The cell's size wasn't tested. Relaxation volumes come from the coarse mesh, and were up to 12% off for five interstitials, and probably about 20% for copper's vacancy, though one doubtful test gave 50%.", "host": {"name": "Cu", "structure": "face-centred cubic", "space_group": "Fm-3m (225)", "r²SCAN lattice constants, Å": [3.574, 3.574, 3.574], "r²SCAN bulk modulus, under a uniform stretch with no relaxation, GPa": 162, "supercell": "108 sites, about 11 Å or more from their images"}, "forms": {"as an interstitial": {"solution energy, eV": {"from S₂ gas": {"static": {"r²SCAN": 2.08, "r²SCAN+rVV10": 2.09, "PBEsol": 1.9, "RPBE": 2.02}, "with zero-point energies": {"r²SCAN": 2.12, "r²SCAN+rVV10": 2.13, "PBEsol": 1.94, "RPBE": 2.06}}, "from H₂S, leaving H₂": {"static": {"r²SCAN": 2.9, "r²SCAN+rVV10": 2.91, "PBEsol": 2.86, "RPBE": 2.79}, "with zero-point energies": {"r²SCAN": 2.83, "r²SCAN+rVV10": 2.83, "PBEsol": 2.79, "RPBE": 2.72}}}, "agreement": "r²SCAN, r²SCAN+rVV10, PBEsol and RPBE put the static solution energy from S₂ gas from 1.90 to 2.09 eV, a spread of 9% of r²SCAN's value.", "log₁₀ of the solubility in this form": {"under S₂": {"100 °C": {"r²SCAN": -33.3, "r²SCAN+rVV10": -33.5, "PBEsol": -30.9, "RPBE": -32.5}, "400 °C": {"r²SCAN": -20.6, "r²SCAN+rVV10": -20.7, "PBEsol": -19.2, "RPBE": -20.1}, "800 °C": {"r²SCAN": -14.6, "r²SCAN+rVV10": -14.7, "PBEsol": -13.8, "RPBE": -14.4}}, "under H₂S and H₂": {"100 °C": {"r²SCAN": -41.3, "r²SCAN+rVV10": -41.4, "PBEsol": -40.8, "RPBE": -39.8}, "400 °C": {"r²SCAN": -24.0, "r²SCAN+rVV10": -24.0, "PBEsol": -23.7, "RPBE": -23.2}, "800 °C": {"r²SCAN": -15.8, "r²SCAN+rVV10": -15.8, "PBEsol": -15.7, "RPBE": -15.3}}}, "r²SCAN's lowest form": {"form": "The guest lies 1.64 Å from the nearest site, which is one of Cu.", "guest's nearest atoms' distances, Å": {"Cu": [2.1, 2.1, 2.1, 2.19, 2.19, 2.19]}, "guest's Bader charge, e": -0.73, "guest's Bader volume, Å³": 13.4, "quanta of the guest's vibrations, meV": [41, 45, 45], "relaxation volume, Å³": 24.2, "strain energy of the fixed cell, eV": 0.24, "atoms around the guest (x y z from it, Å)": "Cu 0.23 -2.07 -0.23; Cu -2.07 0.23 -0.23; Cu 0.23 0.23 2.07; Cu 0.20 0.20 -2.17; Cu 2.17 0.20 -0.20; Cu 0.20 2.17 -0.20; Cu -1.62 -1.62 1.62; Cu -1.65 -1.65 -1.97; Cu 1.97 -1.65 1.65; Cu -1.65 1.97 1.65; Cu 1.99 -1.67 -1.99; Cu -1.67 1.99 -1.99; Cu 1.99 1.99 1.67; Cu 1.99 1.99 -1.99"}}, "at a vacancy": {"lone vacancy's formation energy, eV": {"r²SCAN": 1.16, "r²SCAN+rVV10": 1.26, "PBEsol": 1.25, "RPBE": 0.95}, "solution energy, with the making of the vacancy, eV": {"from S₂ gas": {"static": {"r²SCAN": 0.07, "r²SCAN+rVV10": -0.08, "PBEsol": -0.2, "RPBE": 0.36}, "with zero-point energies": {"r²SCAN": 0.07, "r²SCAN+rVV10": -0.08, "PBEsol": -0.21, "RPBE": 0.36}}, "from H₂S, leaving H₂": {"static": {"r²SCAN": 0.89, "r²SCAN+rVV10": 0.73, "PBEsol": 0.76, "RPBE": 1.13}, "with zero-point energies": {"r²SCAN": 0.77, "r²SCAN+rVV10": 0.62, "PBEsol": 0.65, "RPBE": 1.02}}}, "binding energy, eV": {"static": {"r²SCAN": 3.16, "r²SCAN+rVV10": 3.43, "PBEsol": 3.35, "RPBE": 2.61}, "with zero-point energies": {"r²SCAN": 3.21, "r²SCAN+rVV10": 3.47, "PBEsol": 3.39, "RPBE": 2.65}}, "agreement": "r²SCAN, r²SCAN+rVV10, PBEsol and RPBE put the static binding energy from 2.61 to 3.43 eV, a spread of 26% of r²SCAN's value.", "log₁₀ of the vacancies per host atom that would trap half of the guests": {"100 °C": {"r²SCAN": -44.0, "r²SCAN+rVV10": -47.6, "PBEsol": -46.5, "RPBE": -36.5}, "400 °C": {"r²SCAN": -24.9, "r²SCAN+rVV10": -26.9, "PBEsol": -26.3, "RPBE": -20.7}, "800 °C": {"r²SCAN": -16.0, "r²SCAN+rVV10": -17.3, "PBEsol": -16.9, "RPBE": -13.4}}, "log₁₀ of the solubility in this form, with vacancies in equilibrium": {"under S₂": {"100 °C": {"r²SCAN": -4.9, "r²SCAN+rVV10": -2.9, "PBEsol": -1.2, "RPBE": -8.8}, "400 °C": {"r²SCAN": -4.4, "r²SCAN+rVV10": -3.2, "PBEsol": -2.3, "RPBE": -6.5}, "800 °C": {"r²SCAN": -4.0, "r²SCAN+rVV10": -3.3, "PBEsol": -2.7, "RPBE": -5.4}}, "under H₂S and H₂": {"100 °C": {"r²SCAN": -12.9, "r²SCAN+rVV10": -10.8, "PBEsol": -11.2, "RPBE": -16.2}, "400 °C": {"r²SCAN": -7.7, "r²SCAN+rVV10": -6.6, "PBEsol": -6.8, "RPBE": -9.6}, "800 °C": {"r²SCAN": -5.2, "r²SCAN+rVV10": -4.5, "PBEsol": -4.6, "RPBE": -6.4}}}, "in r²SCAN": {"form": "The guest is on a site of Cu, 0.0 Å from its centre.", "guest's nearest atoms' distances, Å": {"Cu": [2.56, 2.56, 2.56, 2.56, 2.56, 2.56, 2.56, 2.56, 2.56, 2.56, 2.56, 2.56]}, "guest's Bader charge, e": -0.73, "guest's Bader volume, Å³": 15.4, "quanta of the guest's vibrations, meV": [14, 14, 14], "relaxation volume, Å³": 4.2, "strain energy of the fixed cell, eV": 0.01, "atoms around the guest (x y z from it, Å)": "Cu 1.81 0.00 1.81; Cu 1.81 0.00 -1.81; Cu -1.81 0.00 1.81; Cu -1.81 0.00 -1.81; Cu 0.00 1.81 1.81; Cu 0.00 1.81 -1.81; Cu 1.81 1.81 0.00; Cu -1.81 1.81 0.00; Cu 0.00 -1.81 1.81; Cu 0.00 -1.81 -1.81; Cu 1.81 -1.81 0.00; Cu -1.81 -1.81 0.00"}}}, "run_times": ["a perfect crystal, relaxed in r²SCAN in VASP, 3 runs (1 atoms): 43 to 139 s each on 32 vCPUs (AMD EPYC).", "a perfect crystal, relaxed in PBEsol in VASP, 2 runs (1 atoms): 47 to 59 s each on 32 vCPUs (AMD EPYC).", "a perfect crystal, relaxed in RPBE in VASP, 2 runs (1 atoms): 54 to 70 s each on 32 vCPUs (AMD EPYC, Intel Xeon).", "a perfect crystal, relaxed in r²SCAN+rVV10 in VASP, 2 runs (1 atoms): 77 to 83 s each on 32 vCPUs (Intel Xeon).", "a reference gas, relaxed in r²SCAN in VASP, with its vibrations, 3 runs (2 to 3 atoms): 197 to 384 s each on 16 vCPUs (AMD EPYC).", "a reference gas, relaxed in PBEsol in VASP, with its vibrations, 3 runs (2 to 3 atoms): 159 to 232 s each on 16 vCPUs (AMD EPYC).", "a reference gas, relaxed in RPBE in VASP, with its vibrations, 3 runs (2 to 3 atoms): 90 to 222 s each on 16 vCPUs (AMD EPYC, Intel Xeon).", "a reference gas, relaxed in r²SCAN+rVV10 in VASP, with its vibrations, 3 runs (2 to 3 atoms): 550 to 1,131 s each on 16 vCPUs (AMD EPYC, Intel Xeon).", "single points in r²SCAN and r²SCAN+rVV10 in VASP, with Bader charges by critic2, and r²SCAN's levels on the fine mesh, 6 runs (107 to 109 atoms): 1,354 to 5,185 s each on 32 vCPUs (AMD EPYC, Intel Xeon).", "a PBEsol single point in VASP, on the coarse mesh, 6 runs (107 to 109 atoms): 503 to 924 s each on 16 vCPUs (AMD EPYC).", "a RPBE single point in VASP, on the coarse mesh, 6 runs (107 to 109 atoms): 650 to 1,118 s each on 16 vCPUs (AMD EPYC, Intel Xeon).", "a search for forms and paths with the learned potential PET-MAD-S 1.6, which only proposes structures (109 atoms): 737 s on 8 vCPUs (AMD EPYC).", "a search for forms and paths with the learned potential PET-OMat-S 1.0, which only proposes structures (109 atoms): 424 s on 8 vCPUs (AMD EPYC).", "the choice of the next runs, with any further paths from the learned potential PET-MAD-S 1.6, 6 runs: 2 to 6 s each on 4 vCPUs (AMD EPYC, Intel Xeon).", "a r²SCAN single point in VASP, to screen a proposed structure, 12 runs (109 atoms): 466 to 1,011 s each on 16 vCPUs (AMD EPYC, Intel Xeon).", "a r²SCAN relaxation in VASP, with the guest's force constants, 5 runs (108 to 109 atoms): 1,583 to 2,624 s each on 32 vCPUs (AMD EPYC, Intel Xeon).", "a r²SCAN search for a saddle in VASP, with the guest's force constants and a descent to its ends, 3 runs (109 atoms): 2,526 to 6,209 s each on 32 vCPUs (AMD EPYC, Intel Xeon).", "PBEsol single points in VASP, with and without spin, 3 runs (108 to 109 atoms): 1,514 to 1,582 s each on 16 vCPUs (AMD EPYC, Intel Xeon).", "a search for single sites' forms with the learned potential PET-MAD-S 1.6, which only proposes structures (107 atoms): 219 s on 4 vCPUs (AMD EPYC).", "a search for single sites' forms with the learned potential PET-OMat-S 1.0, which only proposes structures (107 atoms): 109 s on 4 vCPUs (AMD EPYC).", "a r²SCAN relaxation in VASP (107 atoms): 879 s on 32 vCPUs (AMD EPYC).", "a search for the guest's forms at a vacancy with the learned potential PET-MAD-S 1.6, which only proposes structures (108 atoms): 186 s on 8 vCPUs (Intel Xeon).", "a search for the guest's forms at a vacancy with the learned potential PET-OMat-S 1.0, which only proposes structures (108 atoms): 88 s on 8 vCPUs (AMD EPYC)."]}